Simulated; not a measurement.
{"formula": "La3MnC3", "space_group": "Cmcm", "property": "Bader charges", "method": {"name": "r²SCAN, with Bader's analysis of the density", "program": "our DFT code", "known_error": "In our tests on over 100 crystals, our DFT code's and VASP's mean charges of an element differed by 0.01 e in the median, and by about 0.3 e at most, in perchlorates, where our DFT code's match a calculation with all the electrons."}, "notes": ["Sites are numbered by element in the order of the structure's list, and are given only where an element's atoms differ by 0.05 e or more.", "A Bader charge is not an oxidation state: in a salt it's usually smaller, and in an alloy it also counts how the atoms share the space.", "Our own script averages the atoms' charges, and gives any maximum of the density on a bond between two like atoms of a non-metal or metalloid to those atoms.", "Electrons between the atoms, as in an electride, count as an atom's unless the density has a maximum there.", "The remaining notes are on the crystal's structure and ground state.", "r²SCAN can give a metal moments that are too large, or that the real one lacks, and can choose the wrong order."], "structure": {"cell": {"a": 8.798, "b": 10.766, "c": 5.532}, "sites": [["La", "4c", 0, 0.1105, 0.25], ["La", "8g", 0.2035, 0.378, 0.25], ["Mn", "4c", 0, 0.7018, 0.25], ["C", "4c", 0, 0.8734, 0.25], ["C", "8g", 0.1851, 0.6339, 0.25]], "relaxed_in": "r²SCAN", "starting_structure": "a guess, made by putting other elements into a known structure and scaling its cell"}, "values": {"mean_charges_e": {"La": 1.47, "Mn": 0.55, "C": -1.66}, "charges_of_unlike_sites_e": {"La1": 1.41, "La2": 1.51, "C1": -1.69, "C2": -1.64}, "mean_basin_volumes_Å3": {"La": 21.9, "Mn": 14.0, "C": 17.1}}, "ground_state": {"method": "r²SCAN", "program": "our DFT code", "energy_above_hull_meV_per_atom": 94, "magnetic_order": "antiferromagnetic"}, "run_times": {"this_property": ["Our DFT code, r²SCAN single point with Bader charges (14 atoms, 360 k-points, spin-polarised): 97 s on 16 vCPUs (AMD EPYC)."]}}